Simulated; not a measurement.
{"material": "R-3m As(0001) on I-42d ZnSnAs₂(101)", "family": "metals on semiconductors and insulators", "design": {"substrate": "ZnSnAs2", "film": "As", "fit": 1}, "method": "One abrupt interface between two stoichiometric slabs in vacuum, at 0 K, with the film strained to the substrate. Indices are on the axes of each space group's standard setting. Each crystal was relaxed beforehand in r²SCAN+rVV10 in VASP. The learned potential PET-MAD ranked its faces and endings, and with D3 chose the arrangement, and but for magnetic metals and some other magnets set the film's thinning and inner displacements and each slab's far face, which DFT holds as they are. r²SCAN+rVV10 in our DFT code (PAW, 480 eV, dipole correction) relaxed up to 6 Å on each side of the interface, and the same atoms of each slab alone, for up to three pairs of endings. The values are those of the pair with the highest work of separation less the cost of its two cuts, which is the potential's less what the bare slabs gain in DFT. Band edges are those of the unstrained bulk crystals in HSE06, plus any spin–orbit shift from r²SCAN in VASP, lined up by the atoms' potentials in each slab's middle, and followed to the interface along any field there.", "check_against_measurements": {"summary": "The barriers were compared with published measurements on 249 pairs, whatever face was measured and with a pair's two barriers related by its measured gap, and were 0.45 eV off for electrons and 0.53 for holes (root mean square), with the largest misses on wide gaps. Their differences between two substrates under one metal beat predicting none, though for electrons only narrowly without the gaps of over 5 eV, but those between two metals on one substrate didn't: they were 0.44 eV off against 0.38, though 70% of those measured at 0.2 eV or more had the right sign. The works were compared with those of 62 pairs, mostly from liquid drops on ceramics or glass and then raised by 28% (the median by which the solid metals' calculated surface energies exceed their liquids' measured surface tensions), and were 0.76 J/m² too high on average, most of all on nitrides, SiC and diamond, and their differences were worse than predicting none (1.04 against 0.54 J/m²). The dipole is unchecked. Where two metals' barriers were calculated to differ by 0.65 eV or more, the measured difference was typically a third of that, so a ranking of metals is the calculation's, and may not hold in real contacts. The 25 electron barriers that were calculated at 0.6 eV or less, with 1.5 eV or more for holes, were 0.5 eV too low on average. About a fifth of the library was added after this comparison: most of its magnets, ordered alloys and semimetals, every crystal of over 24 atoms, and those with Pr, Nd or a noble gas. Eleven electron barriers with those metals, seven of them Cr's, were then 0.77 eV off, or 0.43 without Cr on BN, which was 2.2 eV too low. Three more were stopped unfinished.", "properties": {"electron barrier": {"bar": "missed, with an error in a change of substrate of 0.63 eV, against a bar of 0.40 and 1.31 for predicting no change", "least_change_taken_as_resolved": "0.65 eV"}, "hole barrier": {"bar": "missed, with an error in a change of substrate of 0.80 eV, against a bar of 0.40 and 1.71 for predicting no change", "least_change_taken_as_resolved": "0.8 eV"}}, "failed": {"a barrier's change between two metals on one substrate": "an error of 0.44 eV, against a bar of 0.40 and 0.38 for predicting no change", "work of separation": "an error in a change of 1.04 J/m², against a bar of 0.45 and 0.54 for predicting no change"}}, "known_limit": "Against measurements of liquid metals on crystals with a gap, this method's works of separation did worse than predicting no change. They are those of ideal, clean faces, and can be many times the measured ones, above all on diamond, SiC and nitrides. Our DFT code often warns that a k-mesh, which is shifted off Γ, lacks the crystal's symmetry. For 107 bulk crystals with that warning, the HSE06 gaps were within 0.1 eV of VASP's. Its effect on the slabs is untested.", "warnings": ["Nothing tests how far the two crystals would react in time, or whether this interface could be grown. Other faces, endings or oxygen contents can give very different values."], "caution": "Some of these results are doubtful; see the notes after them.", "substrate": {"formula": "ZnSnAs2", "space_group": "I-42d", "lattice_lengths_A": [5.851, 5.851, 11.709], "face": "(101)", "cells_in_the_ending": 2, "outer_planes_before_relaxing": "Zn, As at 0.7 Å, Zn at 1.3 Å, As₂ at 1.8 Å", "on_the_relaxed_bare_face": "each element's outermost atom lies at a depth of 0.0 Å for As, 0.6 Å for Zn and 2.1 Å for Sn", "hse06_gap_eV": 0.64, "r2scan_rvv10_gap_without_spin_orbit_coupling_eV": 0.35, "spin_orbit_coupling_included": true, "bare_ionisation_energy_eV": 5.03, "bare_electron_affinity_eV": 4.39}, "film": {"formula": "As", "space_group": "R-3m", "lattice_lengths_A": [3.765, 3.765, 10.711], "face": "(0001)", "cells_in_the_ending": 1, "outer_planes_before_relaxing": "As, As at 1.3 Å", "note": "The lattice lengths are the unstrained crystal's, and the bare levels the strained film's.", "bare_work_function_eV": 4.61}, "fit": "12 cells of As(0001) on 4 of ZnSnAs₂(101), with [2-1-10] along [010], in 153.2 Å² and 256 atoms; the film is strained by +3.6% and +0.4% in the plane and −4.2% along its normal", "values": {"electron_barrier_eV": 0.14, "hole_barrier_eV": 0.5, "work_of_separation_J_per_m2": 0.27, "shortest_distance_across_A": 2.47, "interface_dipole_eV": 0.07}, "standard_errors": {"electron_barrier_eV": 0.2, "hole_barrier_eV": 0.2, "interface_dipole_eV": 0.2}, "definitions": {"electron_barrier_eV": "The substrate's conduction edge less the Fermi level.", "hole_barrier_eV": "The Fermi level less the substrate's valence edge.", "work_of_separation_J_per_m2": "The energy to part the interface into two relaxed slabs, with the film still strained.", "shortest_distance_across_A": "The shortest distance between an atom of the substrate and one of the film.", "interface_dipole_eV": "How far joining raises the film's levels against the substrate's, from where a common vacuum level puts them.", "standard_errors": "Rough allowances for tied endings, a field in a slab, charge in r²SCAN's bands or a semimetal's gap on the k-mesh. They aren't statistical, and leave out the method's own error."}, "search": ["the learned potential PET-MAD, with D3's dispersion, relaxed 32 placings, and has a work of separation of 0.29 J/m² for this one", "ZnSnAs₂(101) is made neutral by a partly filled outer plane, and ends, before relaxing and in 2 cells of its face, in Zn, As at 0.7 Å, Zn at 1.3 Å, As₂ at 1.8 Å", "As ends, before relaxing and in one cell of its face, in As, As at 1.3 Å"], "other_endings": [], "bonding": "shortest distance across 2.47 Å (As–As, the film's atom first); contacts within 1.17 times their covalent radii and 0.7 Å of both atoms' shortest: As–As 0.7 per nm² at 2.47 Å, As–Zn 2.6 per nm² at 2.56–2.80 Å", "structure": {"cell_A": [[11.701, 0.0, 0.0], [0.0, 13.089, 0.0], [0.0, 0.0, 53.76]], "symbols": "Zn As Zn As As Sn Sn As As Sn Sn As As Zn Zn As As Zn Zn As As Sn Sn As As Sn Sn As As Zn Zn As As Zn Zn As As Sn Sn As As Sn Sn As As Zn Zn As As Zn Zn As As Sn Sn As As Sn Sn As As Zn Zn As As Zn Zn As As Sn Sn As As Sn Sn As As Zn As Zn Zn As Zn As As Sn Sn As As Sn Sn As As Zn Zn As As Zn Zn As As Sn Sn As As Sn Sn As As Zn Zn As As Zn Zn As As Sn Sn As As Sn Sn As As Zn Zn As As Zn Zn As As Sn Sn As As Sn Sn As As Zn Zn As As Zn Zn As As Sn Sn As As Sn Sn As As Zn As Zn As As As As As As As As As As As As As As As As As As As As As As As As As As As As As As As As As As As As As As As As As As As As As As As As As As As As As As As As As As As As As As As As As As As As As As As As As As As As As As As As As As As As As As As As As As As As As As As As", "substrate_atoms": 160, "positions_from_the_learned_potential_A": [[0.04, 0.65, 7.46], [1.7, 2.16, 6.91], [0.47, 3.81, 8.18], [4.28, 12.25, 8.27], [1.62, 5.97, 8.19], [2.92, 1.29, 9.05], [0.33, 7.77, 9.49], [1.69, 9.93, 9.5], [4.54, 3.26, 9.75], [11.69, 11.76, 10.34], [2.95, 5.23, 10.34], [1.46, 0.71, 11.16], [4.32, 7.31, 11.2], [0.03, 2.61, 11.69], [2.84, 9.26, 11.62], [4.24, 11.14, 12.33], [1.33, 4.6, 12.32], [2.93, 0.01, 12.98], [0.0, 6.55, 12.98], [4.39, 1.91, 13.51], [1.46, 8.46, 13.51], [2.93, 3.94, 14.29], [0.0, 10.48, 14.29], [1.6, 12.44, 14.94], [4.53, 5.9, 14.94], [0.0, 1.32, 15.59], [2.93, 7.86, 15.59], [1.46, 3.34, 16.37], [4.39, 9.89, 16.37], [0.0, 5.24, 16.9], [2.93, 11.79, 16.9], [4.25, 0.66, 17.56], [1.32, 7.21, 17.56], [2.93, 2.63, 18.21], [0.0, 9.17, 18.21], [4.39, 4.53, 18.74], [1.46, 11.07, 18.74], [2.93, 6.55, 19.52], [0.0, 0.01, 19.52], [1.6, 1.97, 20.17], [4.53, 8.51, 20.17], [0.0, 3.93, 20.83], [2.93, 10.48, 20.83], [1.46, 5.96, 21.61], [4.39, 12.5, 21.61], [0.0, 7.86, 22.14], [2.93, 1.31, 22.14], [4.25, 3.28, 22.79], [1.32, 9.82, 22.79], [2.93, 5.24, 23.44], [0.0, 11.79, 23.44], [4.39, 7.14, 23.98], [1.46, 0.6, 23.98], [2.93, 9.17, 24.75], [0.0, 2.62, 24.75], [1.6, 4.58, 25.41], [4.53, 11.13, 25.41], [0.0, 6.55, 26.06], [2.93, 0.0, 26.06], [1.46, 8.57, 26.84], [4.39, 2.03, 26.84], [0.0, 10.47, 27.37], [2.93, 3.93, 27.37], [4.24, 5.89, 28.0], [1.3, 12.46, 27.99], [2.95, 7.85, 28.66], [11.6, 1.24, 28.77], [4.34, 9.8, 29.18], [1.42, 3.18, 29.19], [2.88, 11.86, 29.98], [0.02, 5.24, 30.05], [1.73, 7.15, 30.65], [4.61, 0.55, 30.88], [0.12, 9.18, 31.12], [3.21, 2.68, 31.0], [1.06, 11.51, 31.84], [4.63, 4.49, 32.21], [3.18, 6.42, 32.51], [4.13, 8.63, 33.11], [2.58, 10.45, 33.27], [5.89, 0.65, 7.46], [7.56, 2.16, 6.91], [6.32, 3.81, 8.18], [10.13, 12.25, 8.27], [7.47, 5.97, 8.19], [8.77, 1.29, 9.05], [6.18, 7.77, 9.49], [7.54, 9.93, 9.5], [10.39, 3.26, 9.75], [5.84, 11.76, 10.34], [8.81, 5.23, 10.34], [7.31, 0.71, 11.16], [10.17, 7.31, 11.2], [5.88, 2.61, 11.69], [8.69, 9.26, 11.62], [10.09, 11.14, 12.33], [7.18, 4.6, 12.32], [8.78, 0.01, 12.98], [5.85, 6.55, 12.98], [10.24, 1.91, 13.51], [7.31, 8.46, 13.51], [8.78, 3.94, 14.29], [5.85, 10.48, 14.29], [7.45, 12.44, 14.94], [10.38, 5.9, 14.94], [5.85, 1.32, 15.59], [8.78, 7.86, 15.59], [7.31, 3.34, 16.37], [10.24, 9.89, 16.37], [5.85, 5.24, 16.9], [8.78, 11.79, 16.9], [10.1, 0.66, 17.56], [7.18, 7.21, 17.56], [8.78, 2.63, 18.21], [5.85, 9.17, 18.21], [10.24, 4.53, 18.74], [7.31, 11.07, 18.74], [8.78, 6.55, 19.52], [5.85, 0.01, 19.52], [7.45, 1.97, 20.17], [10.38, 8.51, 20.17], [5.85, 3.93, 20.83], [8.78, 10.48, 20.83], [7.31, 5.96, 21.61], [10.24, 12.5, 21.61], [5.85, 7.86, 22.14], [8.78, 1.31, 22.14], [10.1, 3.28, 22.79], [7.18, 9.82, 22.79], [8.78, 5.24, 23.44], [5.85, 11.79, 23.44], [10.24, 7.14, 23.98], [7.31, 0.6, 23.98], [8.78, 9.17, 24.75], [5.85, 2.62, 24.75], [7.45, 4.58, 25.41], [10.38, 11.13, 25.41], [5.85, 6.55, 26.06], [8.78, 0.0, 26.06], [7.31, 8.57, 26.84], [10.24, 2.03, 26.84], [5.85, 10.47, 27.37], [8.78, 3.93, 27.37], [10.12, 5.88, 28.05], [7.16, 12.44, 28.03], [8.77, 7.84, 28.66], [5.74, 1.23, 28.75], [10.22, 9.73, 29.12], [7.19, 3.2, 29.11], [8.82, 11.8, 29.98], [5.82, 5.26, 29.99], [7.38, 7.25, 30.61], [10.46, 0.56, 30.89], [5.88, 9.33, 31.24], [9.02, 2.67, 30.82], [7.3, 11.35, 32.09], [10.32, 4.46, 32.15], [9.15, 6.57, 32.08], [10.57, 8.22, 33.14], [8.86, 9.81, 32.95], [3.02, 3.52, 46.85], [3.02, 5.71, 45.59], [3.02, 7.92, 43.39], [3.02, 3.57, 42.14], [3.02, 5.75, 39.97], [3.02, 7.94, 38.72], [2.99, 3.55, 36.27], [2.9, 5.81, 35.11], [3.02, 10.06, 46.85], [3.02, 12.26, 45.59], [3.02, 1.38, 43.39], [3.02, 10.12, 42.14], [3.02, 12.29, 39.97], [3.02, 1.4, 38.71], [2.97, 10.13, 36.6], [3.07, 12.24, 35.22], [1.07, 0.25, 46.85], [1.07, 2.44, 45.59], [1.07, 4.65, 43.39], [1.07, 0.3, 42.14], [1.07, 2.47, 39.97], [1.07, 4.67, 38.71], [1.05, 0.33, 36.31], [1.05, 2.5, 35.01], [10.82, 3.52, 46.85], [10.82, 5.71, 45.59], [10.82, 7.92, 43.39], [10.82, 3.57, 42.14], [10.82, 5.75, 39.97], [10.83, 7.94, 38.71], [10.86, 3.58, 36.38], [10.82, 5.81, 35.17], [1.07, 6.79, 46.85], [1.07, 8.99, 45.59], [1.07, 11.19, 43.39], [1.07, 6.85, 42.14], [1.07, 9.02, 39.97], [1.07, 11.22, 38.72], [1.03, 6.9, 36.45], [1.03, 9.14, 35.21], [10.82, 10.06, 46.85], [10.82, 12.26, 45.59], [10.82, 1.38, 43.39], [10.82, 10.12, 42.14], [10.82, 12.29, 39.97], [10.83, 1.38, 38.72], [10.86, 10.26, 36.52], [10.78, 12.35, 35.11], [8.87, 0.25, 46.85], [8.87, 2.44, 45.59], [8.87, 4.65, 43.39], [8.87, 0.3, 42.14], [8.87, 2.47, 39.97], [8.87, 4.67, 38.71], [8.95, 0.42, 36.46], [8.91, 2.54, 35.1], [6.92, 3.52, 46.85], [6.92, 5.71, 45.59], [6.92, 7.92, 43.39], [6.92, 3.57, 42.14], [6.92, 5.75, 39.97], [6.91, 7.92, 38.72], [6.94, 3.59, 36.34], [6.97, 5.8, 35.1], [8.87, 6.79, 46.85], [8.87, 8.99, 45.59], [8.87, 11.19, 43.39], [8.87, 6.85, 42.14], [8.87, 9.02, 39.97], [8.78, 11.19, 38.69], [8.84, 6.85, 36.49], [8.79, 9.21, 35.48], [6.92, 10.06, 46.85], [6.92, 12.26, 45.59], [6.92, 1.38, 43.39], [6.92, 10.12, 42.14], [6.92, 12.29, 39.97], [6.91, 1.39, 38.71], [7.1, 10.36, 36.85], [6.99, 12.35, 35.35], [4.97, 0.25, 46.85], [4.97, 2.44, 45.59], [4.97, 4.65, 43.39], [4.97, 0.3, 42.14], [4.97, 2.47, 39.97], [4.97, 4.66, 38.71], [5.01, 0.36, 36.5], [5.0, 2.45, 35.07], [4.97, 6.79, 46.85], [4.97, 8.99, 45.59], [4.97, 11.19, 43.39], [4.97, 6.85, 42.14], [4.97, 9.02, 39.97], [4.95, 11.21, 38.71], [4.95, 6.74, 36.37], [4.98, 9.03, 35.39]], "relaxed_positions_A": [[0.04, 0.65, 7.46], [1.7, 2.16, 6.91], [0.47, 3.81, 8.18], [4.28, 12.25, 8.27], [1.62, 5.97, 8.19], [2.92, 1.29, 9.05], [0.33, 7.77, 9.49], [1.69, 9.93, 9.5], [4.54, 3.26, 9.75], [11.69, 11.76, 10.34], [2.95, 5.23, 10.34], [1.46, 0.71, 11.16], [4.32, 7.31, 11.2], [0.03, 2.61, 11.69], [2.84, 9.26, 11.62], [4.24, 11.14, 12.33], [1.33, 4.6, 12.32], [2.93, 0.01, 12.98], [0.0, 6.55, 12.98], [4.39, 1.91, 13.51], [1.46, 8.46, 13.51], [2.93, 3.94, 14.29], [0.0, 10.48, 14.29], [1.6, 12.44, 14.94], [4.53, 5.9, 14.94], [0.0, 1.32, 15.59], [2.93, 7.86, 15.59], [1.46, 3.34, 16.37], [4.39, 9.89, 16.37], [0.0, 5.24, 16.9], [2.93, 11.79, 16.9], [4.25, 0.66, 17.56], [1.32, 7.21, 17.56], [2.93, 2.63, 18.21], [0.0, 9.17, 18.21], [4.39, 4.53, 18.74], [1.46, 11.07, 18.74], [2.93, 6.55, 19.52], [0.0, 0.01, 19.52], [1.6, 1.97, 20.17], [4.53, 8.51, 20.17], [0.0, 3.93, 20.83], [2.93, 10.48, 20.83], [1.46, 5.96, 21.61], [4.39, 12.5, 21.61], [0.0, 7.86, 22.14], [2.93, 1.31, 22.14], [4.25, 3.28, 22.79], [1.32, 9.82, 22.79], [2.93, 5.24, 23.44], [0.0, 11.79, 23.44], [4.39, 7.14, 23.98], [1.46, 0.6, 23.98], [2.93, 9.17, 24.75], [0.0, 2.62, 24.75], [1.6, 4.58, 25.41], [4.53, 11.13, 25.41], [0.0, 6.55, 26.06], [2.93, 0.0, 26.06], [1.46, 8.57, 26.84], [4.39, 2.03, 26.84], [0.0, 10.47, 27.37], [2.93, 3.93, 27.37], [4.25, 5.88, 28.0], [1.31, 12.45, 28.0], [2.97, 7.85, 28.65], [11.62, 1.25, 28.76], [4.36, 9.79, 29.19], [1.44, 3.17, 29.2], [2.92, 11.85, 29.97], [0.04, 5.23, 30.02], [1.74, 7.13, 30.64], [4.63, 0.53, 30.89], [0.13, 9.17, 31.1], [3.18, 2.65, 31.06], [1.04, 11.53, 31.79], [4.66, 4.46, 32.22], [3.18, 6.37, 32.51], [4.04, 8.63, 33.04], [2.53, 10.49, 33.3], [5.89, 0.65, 7.46], [7.56, 2.16, 6.91], [6.32, 3.81, 8.18], [10.13, 12.25, 8.27], [7.47, 5.97, 8.19], [8.77, 1.29, 9.05], [6.18, 7.77, 9.49], [7.54, 9.93, 9.5], [10.39, 3.26, 9.75], [5.84, 11.76, 10.34], [8.81, 5.23, 10.34], [7.31, 0.71, 11.16], [10.17, 7.31, 11.2], [5.88, 2.61, 11.69], [8.69, 9.26, 11.62], [10.09, 11.14, 12.33], [7.18, 4.6, 12.32], [8.78, 0.01, 12.98], [5.85, 6.55, 12.98], [10.24, 1.91, 13.51], [7.31, 8.46, 13.51], [8.78, 3.94, 14.29], [5.85, 10.48, 14.29], [7.45, 12.44, 14.94], [10.38, 5.9, 14.94], [5.85, 1.32, 15.59], [8.78, 7.86, 15.59], [7.31, 3.34, 16.37], [10.24, 9.89, 16.37], [5.85, 5.24, 16.9], [8.78, 11.79, 16.9], [10.1, 0.66, 17.56], [7.18, 7.21, 17.56], [8.78, 2.63, 18.21], [5.85, 9.17, 18.21], [10.24, 4.53, 18.74], [7.31, 11.07, 18.74], [8.78, 6.55, 19.52], [5.85, 0.01, 19.52], [7.45, 1.97, 20.17], [10.38, 8.51, 20.17], [5.85, 3.93, 20.83], [8.78, 10.48, 20.83], [7.31, 5.96, 21.61], [10.24, 12.5, 21.61], [5.85, 7.86, 22.14], [8.78, 1.31, 22.14], [10.1, 3.28, 22.79], [7.18, 9.82, 22.79], [8.78, 5.24, 23.44], [5.85, 11.79, 23.44], [10.24, 7.14, 23.98], [7.31, 0.6, 23.98], [8.78, 9.17, 24.75], [5.85, 2.62, 24.75], [7.45, 4.58, 25.41], [10.38, 11.13, 25.41], [5.85, 6.55, 26.06], [8.78, 0.0, 26.06], [7.31, 8.57, 26.84], [10.24, 2.03, 26.84], [5.85, 10.47, 27.37], [8.78, 3.93, 27.37], [10.12, 5.87, 28.04], [7.18, 12.43, 28.04], [8.76, 7.82, 28.66], [5.74, 1.22, 28.75], [10.22, 9.71, 29.12], [7.18, 3.2, 29.12], [8.82, 11.77, 29.98], [5.81, 5.25, 30.0], [7.38, 7.24, 30.62], [10.46, 0.55, 30.88], [5.88, 9.31, 31.26], [9.08, 2.69, 30.77], [7.31, 11.33, 32.11], [10.36, 4.46, 32.15], [9.16, 6.56, 32.08], [10.6, 8.21, 33.14], [8.89, 9.82, 33.05], [3.03, 3.54, 46.86], [3.03, 5.74, 45.6], [3.03, 7.95, 43.4], [3.03, 3.6, 42.15], [3.03, 5.77, 39.98], [3.04, 7.96, 38.72], [3.01, 3.56, 36.33], [2.93, 5.8, 35.14], [3.03, 10.09, 46.86], [3.03, 12.28, 45.6], [3.03, 1.4, 43.4], [3.03, 10.14, 42.15], [3.03, 12.32, 39.98], [3.03, 1.41, 38.73], [3.0, 10.11, 36.57], [3.09, 12.25, 35.25], [1.08, 0.27, 46.86], [1.08, 2.47, 45.6], [1.08, 4.68, 43.4], [1.08, 0.33, 42.15], [1.08, 2.5, 39.98], [1.08, 4.68, 38.73], [1.09, 0.35, 36.36], [1.07, 2.52, 35.05], [10.83, 3.54, 46.86], [10.83, 5.74, 45.6], [10.83, 7.95, 43.4], [10.83, 3.6, 42.15], [10.83, 5.77, 39.98], [10.84, 7.96, 38.72], [10.85, 3.61, 36.42], [10.79, 5.83, 35.17], [1.08, 6.82, 46.86], [1.08, 9.01, 45.6], [1.08, 11.22, 43.4], [1.08, 6.87, 42.15], [1.08, 9.04, 39.98], [1.05, 11.25, 38.74], [1.02, 6.91, 36.44], [0.99, 9.14, 35.2], [10.83, 10.09, 46.86], [10.83, 12.28, 45.6], [10.83, 1.4, 43.4], [10.83, 10.14, 42.15], [10.83, 12.32, 39.98], [10.83, 1.39, 38.74], [10.87, 10.28, 36.55], [10.81, 12.38, 35.16], [8.88, 0.27, 46.86], [8.88, 2.47, 45.6], [8.88, 4.68, 43.4], [8.88, 0.33, 42.15], [8.88, 2.5, 39.98], [8.88, 4.68, 38.71], [8.96, 0.46, 36.51], [8.91, 2.55, 35.14], [6.93, 3.54, 46.86], [6.93, 5.74, 45.6], [6.93, 7.95, 43.4], [6.93, 3.6, 42.15], [6.93, 5.77, 39.98], [6.94, 7.94, 38.74], [6.93, 3.63, 36.36], [6.93, 5.82, 35.1], [8.88, 6.82, 46.86], [8.88, 9.01, 45.6], [8.88, 11.22, 43.4], [8.88, 6.87, 42.15], [8.88, 9.04, 39.98], [8.77, 11.2, 38.66], [8.83, 6.87, 36.51], [8.78, 9.23, 35.54], [6.93, 10.09, 46.86], [6.93, 12.28, 45.6], [6.93, 1.4, 43.4], [6.93, 10.14, 42.15], [6.93, 12.32, 39.98], [6.92, 1.41, 38.72], [7.06, 10.38, 36.84], [7.01, 12.37, 35.38], [4.98, 0.27, 46.86], [4.98, 2.47, 45.6], [4.98, 4.68, 43.4], [4.98, 0.33, 42.15], [4.98, 2.5, 39.98], [4.98, 4.68, 38.72], [5.03, 0.38, 36.52], [5.0, 2.47, 35.1], [4.98, 6.82, 46.86], [4.98, 9.01, 45.6], [4.98, 11.22, 43.4], [4.98, 6.87, 42.15], [4.98, 9.04, 39.98], [4.94, 11.24, 38.73], [4.92, 6.8, 36.37], [4.96, 9.05, 35.3]], "largest_force_eV_per_A": 0.038}, "notes_on_the_results": {"warnings": ["ZnSnAs₂'s bare levels, and so the dipole, are those of its partly filled plane, and may be far from a real surface's. So may the line-up, where the crystals hardly bond.", "The Fermi level has reached r²SCAN's own conduction band, whose carriers hold it back, so the barriers are less sure. The edges are read just behind the relaxed atoms.", "As has few states at its Fermi level, which its faces, strain or doping can therefore move, and it's calculated without spin–orbit coupling.", "Alone, the slab of ZnSnAs₂ has rearranged, moving an atom of Zn by 1.2 Å, much as in the joined cell. Its bare levels are that slab's, and the work is measured against it."]}, "run_times": ["structure search with the learned potential PET-MAD and D3 (256 atoms): 516 s on 16 vCPUs (AMD EPYC).", "r²SCAN+rVV10 potentials and edges of a bulk crystal in our DFT code (8 atoms): 6 s on 16 vCPUs (AMD EPYC).", "HSE06 band edges of a bulk crystal in our DFT code (8 atoms): 9 s on 16 vCPUs (AMD EPYC).", "r²SCAN+rVV10 relaxation of a slab in our DFT code, 3 runs (96 to 256 atoms): 113 to 1,147 s each on 16 vCPUs (AMD EPYC, Intel Xeon).", "r²SCAN+rVV10 single point of a slab in our DFT code (256 atoms): 581 s on 60 vCPUs (AMD EPYC).", "r²SCAN+rVV10 single point of a slab in our DFT code, 2 runs (96 to 160 atoms): 202 to 433 s each on 16 vCPUs (Intel Xeon)."]}